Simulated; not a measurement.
{"formula": "CsSnH", "space_group": "P2_1/m", "property": "band gap", "method": {"name": "HSE06, without phonons or spin–orbit coupling, but for the values that name the coupling", "program": "dft", "known_error": "In our tests on 150 semiconductors to which it gave 1 to 4 eV, HSE06 missed the measured gap by 0.3 eV on average, and was up to about 1 eV too narrow in ionic ones."}, "notes": ["HSE06's band edges were sought on its k-mesh, at points where the ground state's bands lie at or near their edges, and where its own levels pointed to a narrower gap. So a place that symmetry doesn't fix is usually taken from those bands, and is only rough.", "The change that spin–orbit coupling makes to the gap is from HSE06 made self-consistent with it.", "Coordinates of k are in the reciprocal axes of the conventional cell."], "structure": {"cell": {"a": 5.77, "b": 4.695, "c": 7.81, "beta": 110.78}, "sites": [["Cs", "2e", 0.1602, 0.25, 0.2959], ["Sn", "2e", 0.421, 0.25, 0.8743], ["H", "2e", 0.1212, 0.25, 0.8979]], "relaxed_in": "r²SCAN+rVV10", "starting_structure": "a guess, made by putting other elements into another crystal's structure, and relaxing or resizing it with learned potentials"}, "values": {"band_gap_eV": 1.02, "gap_type": "indirect", "valence_top_at": "zone-boundary point k = (0.5, 0, 0)", "conduction_bottom_at": "zone-boundary point k = (0, 0, 0.5)", "least_direct_gap_eV": 1.27, "least_direct_gap_at": "near k = (0.2, 0, 0.32)", "band_gap_with_spin_orbit_eV": 0.99, "least_direct_gap_with_spin_orbit_eV": 1.21}, "ground_state": {"method": "r²SCAN+rVV10", "program": "dft", "energy_above_hull_meV_per_atom": 0, "band_gap_eV": 0.78, "band_gap_with_spin_orbit_eV": 0.75, "magnetic_order": "none"}, "run_times": {"this_property": ["HSE06 single point with band energies, 2 runs (6 atoms): 7 s (24 k-points, bands at 2 k-points) and 13 s (80 k-points, bands at 6 k-points) on 16 vCPUs (AMD EPYC).", "HSE06+SOC single point with band energies (6 atoms, 24 k-points, bands at 2 k-points): 16 s on 16 vCPUs (AMD EPYC).", "Together these used 9.6 vCPU-minutes."]}}